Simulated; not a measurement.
{"formula": "Fr2AgGaF6", "space_group": "Fm-3m", "property": "electric field gradients and quadrupole couplings", "method": {"name": "r²SCAN", "program": "dft", "known_error": "In our tests on 74 crystals, 83 quadrupole couplings of various elements lay typically 10% from the measured ones, and within 25% four times in five, though small ones can be far off."}, "notes": ["The gradients are for atoms at rest. Vzz is the tensor's principal value of largest size.", "The values leave out spin–orbit coupling.", "The remaining notes are on the crystal's structure and ground state.", "Nearly all the compounds of Fr from which the hull is built are copies of like elements' compounds, so a missing competing phase is likelier than usual.", "r²SCAN puts Cu's and Ag's filled d levels too high, so such a compound's gap is typically 1 to 2 eV too narrow, and can close."], "structure": {"cell": {"a": 8.903}, "sites": [["Fr", "8c", 0.25, 0.25, 0.25], ["Ag", "4a", 0, 0, 0], ["Ga", "4b", 0.5, 0.5, 0.5], ["F", "24e", 0.2848, 0, 0]], "relaxed_in": "r²SCAN", "starting_structure": "a guess, made by putting other elements into another crystal's structure, with its cell estimated from like compounds, by learned potentials and a fit to DFT's volumes"}, "values": {"sites": {"Fr": {"Vzz_1e21_V_per_m2": 0.0}, "Ag": {"Vzz_1e21_V_per_m2": 0.0}, "Ga": {"Vzz_1e21_V_per_m2": 0.0}, "F": {"Vzz_1e21_V_per_m2": 10.9, "asymmetry": 0.0, "Vzz_axis": "along ⟨100⟩ (towards a neighbouring Ga)"}}}, "ground_state": {"method": "r²SCAN", "program": "dft", "energy_above_hull_meV_per_atom": 0, "magnetic_order": "none"}, "notes_on_the_results": {"notes": ["Among the atoms of F, Vzz lies along 3 different directions.", "By Löwdin's projections, F's p orbital along the axis of Vzz holds 1.81 electrons, and the two across it 1.95 each on average. These counts move charge from anions to cations, so they compare only between sites with like neighbours, and to about 0.03 electron. In our tests an imbalance of under 0.2 electron followed the gradient poorly."]}, "run_times": {"this_property": ["r²SCAN single point with electric field gradients (10 atoms, 6×6×6 k-mesh): 12 s on 4 vCPUs (Intel Xeon).", "r²SCAN single point (10 atoms, 6×6×6 k-mesh): 14 s on 4 vCPUs (Intel Xeon).", "Together these used 1.7 vCPU-minutes."]}}